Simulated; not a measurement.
{"property": "how strain changes a point defect's energies", "host": "zinc-blende BN", "formula": "BN", "defect": "C on a site of B paired with Mg on a site of B", "symbol": "C_B–Mg_B", "method": "Plane-wave PAW DFT, in a supercell of 256 sites with one k-point away from Γ, Gaussian smearing of 0.01 eV and no symmetry, at 0 K and without vibrations, dispersion or spin–orbit coupling. Each charge starts from its own lowest site, structure and spin, which a search of many sites, rebonded shapes and random moves had found in r²SCAN and HSE06, without strain and with an older build. Other low shapes or spins were tried again here, and any that came lower was taken. HSE06 relaxed the atoms to 0.005 eV/Å without strain, and to 0.01 at each strain of the series. DD-r²SCAN and r²SCAN each moved the atoms again, without strain. Each method has its own lattice and elastic constants, and its cutoff's middle is 510 eV in HSE06, 570 eV in DD-r²SCAN and 570 eV in r²SCAN. DD-r²SCAN is a dielectric-dependent global hybrid on r²SCAN, whose 22.4% of exact exchange is the inverse of r²SCAN's optical permittivity. G₀W₀ gives only the slope of the host's gap, on r²SCAN's orbitals and lattice and among 6×6×6 k-points. Each relaxed cell was searched for lower electronic states, with an open shell's net spin held. A strained one starts from the unstrained structure and magnetic order, so another form may come lower under strain. Dipoles come from the stress less the perfect supercell's, averaged over the defect's own symmetry. Charged formation energies have Kumagai and Oba's correction, with r²SCAN's static permittivity and its slope in the strain. Their dipoles take the band edge's own slope, in place of the program's estimated offset.", "known_error": "Against measurements, and as a share of their mean size, HSE06 missed the volumes of 12 dopants in Si, Ge, GaAs and diamond by 20% on average, the pressure shifts of 16 levels in Si, Ge, GaAs and InP by 19%, and the traceless dipoles of 6 defects in Si and diamond by 26%, with every clear sign right. Most of those levels' shifts are largely the band's own. No other host was checked, and so no oxide or nitride.", "definitions": "Strain and stress are positive in tension. The conventional cell's a lies along x and its b in the plane of x and y, and tensors are listed as xx, yy, zz, yz, xz and xy. The elastic dipole is minus the formation energy's slope in the strain, with the atoms' chemical potentials fixed. The relaxation volume is that energy's slope in the pressure, where 1 Å³ is 6.24 meV/GPa. It's the crystal's change of volume at a fixed number of sites. An atom's listed neighbours are only its nearest, and may leave out bonds that are over about a tenth longer. A charged defect's values depend on where its electrons go, and have the Fermi level tied to the valence band's top unless they name the conduction band. Where a strain splits either edge, dipoles and slopes take its mean, while the series takes the highest valence state and the lowest conduction one. Under biaxial strain the crystal is a film on the named plane with a free face, and under uniaxial stress a bar along the named direction with free sides, both by linear elasticity. Slopes are for the printed orientation under each equivalent plane or direction. The series takes at each sign the one that lowers the energy most, as if the defect could turn. Each charge is oriented and turned by itself, so the difference of two charges' printed slopes needn't be a level's.", "notes": [], "host_crystal": {"space_group": "F-43m", "a_b_c_Å": {"HSE06": [3.596, 3.596, 3.596], "DD-r²SCAN": [3.592, 3.592, 3.592], "r²SCAN": [3.61, 3.61, 3.61]}, "volume_per_atom_Å3": {"HSE06": 5.81, "DD-r²SCAN": 5.79, "r²SCAN": 5.88}, "bulk_modulus_GPa": {"HSE06": 404, "DD-r²SCAN": 411, "r²SCAN": 390}, "elastic_constants_in_HSE06_GPa": {"C11": 841, "C12": 186, "C44": 482}, "band_gap_eV": {"HSE06": 5.8, "DD-r²SCAN": 6.7, "r²SCAN": 5.0}, "gap_under_pressure_meV_per_GPa": {"HSE06": 3.3, "DD-r²SCAN": 3.8, "r²SCAN": 3.3, "G₀W₀": 5.0}, "dipole_to_add_per_unit_charge_for_the_conduction_band_in_HSE06_eV": [1.3, 1.3, 1.3, 0.0, 0.0, 0.0]}, "states": [{"charge": 1, "net_spin_μB": 1, "structure_in_HSE06": {"point_group_within_0.04_Å": "m", "in_words": "One Mg has 4 N at 1.82 to 1.85 Å, and lies on a site of B, which in the perfect crystal has 4 neighbours at a mean 1.56 Å. One C has 4 N at 1.43 to 1.52 Å, and lies on a site of B, which in the perfect crystal has 4 neighbours at a mean 1.56 Å. The host's other largest moves are N by 0.35 Å. The largest moments, in μB, are 0.43 on N.", "nearest_atoms_Å": ["Mg -0.93 0.00 0.93", "C 0.93 0.00 -0.93", "N 0.17 0.95 -0.17", "N 1.81 0.83 -1.81", "N 1.77 -0.89 -0.04", "N 0.04 -0.89 -1.77", "N 0.13 -1.07 1.95", "N -1.95 -1.07 -0.13", "N -2.01 1.05 2.01"]}, "Bader_charges_and_volumes_in_HSE06": "Mg +1.67 e and 3.9 Å³; C +1.18 e and 3.7 Å³; the perfect host's B +2.24 e and 1.5 Å³; the perfect host's N -2.24 e and 10.1 Å³", "elastic_dipole_eV": {"HSE06": [22.8, 18.5, 22.8, -1.2, -0.8, 1.2], "DD-r²SCAN": [22.9, 18.8, 22.9, -1.2, -0.7, 1.2], "r²SCAN": [23.0, 17.6, 23.0, -1.1, -0.9, 1.1]}, "relaxation_volume_Å3": {"HSE06": 8.5, "DD-r²SCAN": 8.4, "r²SCAN": 8.7}, "relaxation_volume_with_the_Fermi_level_at_the_conduction_band_Å3": {"HSE06": 9.0, "DD-r²SCAN": 9.0, "r²SCAN": 9.2}, "slopes_of_the_formation_energy": {"meV_per_%_of_biaxial_strain": {"(0 0 1), (1 0 0)": {"HSE06": -312, "DD-r²SCAN": -318, "r²SCAN": -308}, "(0 1 0)": {"HSE06": -374, "DD-r²SCAN": -377, "r²SCAN": -385}}, "meV_per_%_of_strain_under_uniaxial_stress": {"[1 1 0], [0 1 -1]": {"HSE06": -169, "DD-r²SCAN": -173, "r²SCAN": -166}, "[1 -1 0], [0 1 1]": {"HSE06": -146, "DD-r²SCAN": -149, "r²SCAN": -144}, "[1 0 -1]": {"HSE06": -197, "DD-r²SCAN": -197, "r²SCAN": -203}, "[1 0 1]": {"HSE06": -181, "DD-r²SCAN": -183, "r²SCAN": -185}}}}, {"charge": 0, "net_spin_μB": 0, "structure_in_HSE06": {"point_group_within_0.04_Å": "m", "in_words": "One Mg has 4 N at 1.80 to 1.84 Å, and lies on a site of B, which in the perfect crystal has 4 neighbours at a mean 1.56 Å. One C has 4 N at 1.43 to 1.52 Å, and lies on a site of B, which in the perfect crystal has 4 neighbours at a mean 1.56 Å.", "nearest_atoms_Å": ["Mg -0.93 -0.02 0.93", "C 0.93 0.02 -0.93", "N 0.17 0.96 -0.17", "N 1.80 0.85 -1.80", "N 1.77 -0.88 -0.03", "N 0.03 -0.88 -1.77", "N -1.97 1.03 1.97", "N 0.14 -1.07 1.96", "N -1.96 -1.07 -0.14"]}, "Bader_charges_and_volumes_in_HSE06": "Mg +1.67 e and 3.8 Å³; C +1.18 e and 3.7 Å³", "elastic_dipole_eV": {"HSE06": [22.3, 19.4, 22.3, 0.6, -1.7, -0.6], "DD-r²SCAN": [22.6, 19.6, 22.6, 0.6, -1.8, -0.6], "r²SCAN": [22.1, 19.3, 22.1, 0.5, -1.6, -0.5]}, "relaxation_volume_Å3": {"HSE06": 8.5, "DD-r²SCAN": 8.4, "r²SCAN": 8.7}, "slopes_of_the_formation_energy": {"meV_per_%_of_biaxial_strain": {"(0 0 1), (1 0 0)": {"HSE06": -319, "DD-r²SCAN": -325, "r²SCAN": -321}, "(0 1 0)": {"HSE06": -361, "DD-r²SCAN": -367, "r²SCAN": -361}}, "meV_per_%_of_strain_under_uniaxial_stress": {"[1 1 0], [0 1 -1]": {"HSE06": -155, "DD-r²SCAN": -158, "r²SCAN": -156}, "[1 -1 0], [0 1 1]": {"HSE06": -167, "DD-r²SCAN": -170, "r²SCAN": -167}, "[1 0 -1]": {"HSE06": -200, "DD-r²SCAN": -203, "r²SCAN": -198}, "[1 0 1]": {"HSE06": -165, "DD-r²SCAN": -168, "r²SCAN": -166}}}}, {"charge": -2, "net_spin_μB": 0, "structure_in_HSE06": {"point_group_within_0.04_Å": "1", "in_words": "One Mg has 4 N at 1.81 to 1.85 Å, and lies on a site of B, which in the perfect crystal has 4 neighbours at a mean 1.56 Å. One C lies between the sites, with 3 N at 1.41 to 1.52 Å and 1 B at 1.58 Å. A site of B, which in the perfect crystal has 4 neighbours at a mean 1.56 Å, is empty, with 4 N at 1.51 to 1.72 Å from its middle. The host's other largest moves are B by 0.39 Å and N by 0.31 Å.", "nearest_atoms_Å": ["Mg 0.16 -1.05 -1.34", "C -0.31 0.38 0.90", "N -0.94 -0.11 -0.26", "N -0.76 1.68 1.36", "N 0.98 -0.24 1.38", "B -1.42 0.44 2.03", "N 1.14 1.65 -0.56", "N 1.21 -0.06 -2.42", "N 1.18 -2.17 -0.31", "N -0.89 -2.16 -2.38"]}, "Bader_charges_and_volumes_in_HSE06": "Mg +1.67 e and 3.9 Å³; C +0.48 e and 4.7 Å³", "elastic_dipole_eV": {"HSE06": [31.8, 38.0, 35.5, -6.9, -9.9, 5.1], "DD-r²SCAN": [32.3, 38.8, 36.1, -7.0, -10.2, 5.2], "r²SCAN": [31.3, 37.7, 34.7, -6.9, -9.8, 5.0]}, "relaxation_volume_Å3": {"HSE06": 13.9, "DD-r²SCAN": 13.9, "r²SCAN": 14.2}, "relaxation_volume_with_the_Fermi_level_at_the_conduction_band_Å3": {"HSE06": 12.8, "DD-r²SCAN": 12.7, "r²SCAN": 13.1}, "slopes_of_the_formation_energy": {"meV_per_%_of_biaxial_strain": {"(0 0 1)": {"HSE06": -541, "DD-r²SCAN": -556, "r²SCAN": -542}, "(0 1 0)": {"HSE06": -505, "DD-r²SCAN": -517, "r²SCAN": -501}, "(1 0 0)": {"HSE06": -594, "DD-r²SCAN": -609, "r²SCAN": -592}}, "meV_per_%_of_strain_under_uniaxial_stress": {"[1 1 0]": {"HSE06": -324, "DD-r²SCAN": -332, "r²SCAN": -323}, "[1 -1 0]": {"HSE06": -222, "DD-r²SCAN": -229, "r²SCAN": -223}, "[1 0 -1]": {"HSE06": -353, "DD-r²SCAN": -361, "r²SCAN": -349}, "[0 1 1]": {"HSE06": -232, "DD-r²SCAN": -238, "r²SCAN": -229}, "[0 1 -1]": {"HSE06": -368, "DD-r²SCAN": -377, "r²SCAN": -367}, "[1 0 1]": {"HSE06": -157, "DD-r²SCAN": -160, "r²SCAN": -155}}}}], "levels": [{"transition": "(+1/0)", "notes": ["In r²SCAN it lies outside the gap."], "above_the_valence_band_eV": {"HSE06": 0.08, "DD-r²SCAN": 0.42, "r²SCAN": -0.19}, "growth_of_its_distance_from_the_valence_band_meV_per_GPa": {"HSE06": 0, "DD-r²SCAN": 0, "r²SCAN": 0}, "growth_of_its_distance_from_the_conduction_band_meV_per_GPa": {"HSE06": 3, "DD-r²SCAN": 4, "r²SCAN": 3}}, {"transition": "(0/-2)", "above_the_valence_band_eV": {"HSE06": 5.61, "DD-r²SCAN": 6.03, "r²SCAN": 4.91}, "growth_of_its_distance_from_the_valence_band_meV_per_GPa": {"HSE06": 17, "DD-r²SCAN": 17, "r²SCAN": 17}, "growth_of_its_distance_from_the_conduction_band_meV_per_GPa": {"HSE06": -14, "DD-r²SCAN": -13, "r²SCAN": -14}}], "agreement_of_the_methods": "Each of the defect's volumes and slopes has 3 methods. Of the 28 that aren't close to zero, they agree on every sign, and their range is a median 3% of the largest size. They agree on the order of the charges' volumes.", "series_in_HSE06": {"hydrostatic_pressure": {"volume_change_%": [-1.5, 0.0, 1.5], "pressure_GPa": [6.24, 0.0, -5.89], "band_gap_eV": [5.824, 5.805, 5.784], "charge_+1": {"change_in_formation_energy_meV": [323, 0, -316], "the_same_at_the_conduction_band_meV": [342, 0, -337], "mean_distance_from_Mg_to_its_4_nearest_N_Å": [1.82, 1.829, 1.839], "mean_distance_from_C_to_its_4_nearest_N_Å": [1.482, 1.489, 1.496]}, "charge_0": {"change_in_formation_energy_meV": [324, 0, -318], "mean_distance_from_Mg_to_its_4_nearest_N_Å": [1.808, 1.817, 1.826], "mean_distance_from_C_to_its_4_nearest_N_Å": [1.483, 1.49, 1.496]}, "charge_-2": {"change_in_formation_energy_meV": [532, 0, -528], "mean_distance_from_Mg_to_its_4_nearest_N_Å": [1.813, 1.822, 1.832], "mean_distance_from_C_to_its_3_nearest_N_Å": [1.449, 1.456, 1.462]}, "(+1/0)_above_the_valence_band_eV": [0.084, 0.083, 0.082], "(0/-2)_above_the_valence_band_eV": [5.714, 5.61, 5.505]}, "biaxial_strain_on_(0 0 1)_unless_another_is_named": {"strain_%": [-2.0, -1.0, 0.0, 1.0, 2.0], "stress_GPa": [-20.32, -9.8, 0.0, 9.12, 17.6], "volume_change_per_unit_strain": 1.56, "band_gap_eV": [5.566, 5.687, 5.805, 5.522, 5.257], "rise_of_the_valence_top_beyond_its_mean_slope_meV": [110, 52, 0, 95, 186], "what_spin–orbit_coupling_would_add_to_that_rise_meV": [-1, -1, 0, -8, -7], "charge_+1": {"plane": ["(0 0 1)", "(0 0 1)", null, "(0 1 0)", "(0 1 0)"], "change_in_formation_energy_meV": [695, 354, 0, -284, -584], "the_same_at_the_conduction_band_meV": [457, 237, 0, -567, -1131], "mean_distance_from_Mg_to_its_4_nearest_N_Å": [1.81, 1.82, 1.829, 1.839, 1.849], "mean_distance_from_C_to_its_4_nearest_N_Å": [1.474, 1.481, 1.489, 1.495, 1.5]}, "charge_0": {"plane": ["(0 0 1)", "(0 0 1)", null, "(0 1 0)", "(0 1 0)"], "change_in_formation_energy_meV": [628, 317, 0, -363, -729], "mean_distance_from_Mg_to_its_4_nearest_N_Å": [1.799, 1.808, 1.817, 1.827, 1.837], "mean_distance_from_C_to_its_4_nearest_N_Å": [1.474, 1.482, 1.49, 1.495, 1.501]}, "charge_-2": {"plane": ["(0 1 0)", "(0 1 0)", null, "(1 0 0)", "(1 0 0)"], "change_in_formation_energy_meV": [778, 401, 0, -793, -1586], "mean_distance_from_Mg_to_its_4_nearest_N_Å": [1.802, 1.812, 1.822, 1.832, 1.842], "mean_distance_from_C_to_its_3_nearest_N_Å": [1.442, 1.449, 1.456, 1.461, 1.466]}, "(+1/0)_above_the_valence_band_eV": [0.016, 0.046, 0.083, 0.004, -0.063], "notes": ["At +2%, (+1/0) lies in the valence band, so the charge +1 isn't stable in the gap there, though the supercell holds it.", "At -2%, (0/-2) lies in the conduction band, so the charge -2 isn't stable in the gap there, though the supercell holds it."], "(0/-2)_above_the_valence_band_eV": [5.685, 5.652, 5.61, 5.395, 5.182]}, "uniaxial_stress_along_[1 1 0]_unless_another_is_named": {"strain_%": [-1.0, 0.0, 1.0], "stress_GPa": [-9.84, 0.0, 9.25], "volume_change_per_unit_strain": 0.79, "band_gap_eV": [5.718, 5.805, 5.655], "rise_of_the_valence_top_beyond_its_mean_slope_meV": [53, 0, 47], "what_spin–orbit_coupling_would_add_to_that_rise_meV": [-7, 0, -7], "charge_+1": {"direction": ["[1 -1 0]", null, "[1 0 -1]"], "change_in_formation_energy_meV": [189, 0, -155], "the_same_at_the_conduction_band_meV": [103, 0, -305], "mean_distance_from_Mg_to_its_4_nearest_N_Å": [1.824, 1.829, 1.835], "mean_distance_from_C_to_its_4_nearest_N_Å": [1.486, 1.489, 1.49]}, "charge_0": {"direction": ["[1 1 0]", null, "[1 0 -1]"], "change_in_formation_energy_meV": [151, 0, -203], "mean_distance_from_Mg_to_its_4_nearest_N_Å": [1.813, 1.817, 1.822], "mean_distance_from_C_to_its_4_nearest_N_Å": [1.485, 1.49, 1.491]}, "charge_-2": {"direction": ["[1 0 1]", null, "[0 1 -1]"], "change_in_formation_energy_meV": [48, 0, -469], "mean_distance_from_Mg_to_its_4_nearest_N_Å": [1.818, 1.822, 1.828], "mean_distance_from_C_to_its_3_nearest_N_Å": [1.45, 1.456, 1.458]}, "(+1/0)_above_the_valence_band_eV": [0.045, 0.083, 0.035], "(0/-2)_above_the_valence_band_eV": [5.558, 5.61, 5.477]}}, "run_times": ["HSE06 relaxation and search for lower states of the perfect supercell, in the DFT code (256 atoms): 29 s on one H200.", "HSE06 relaxation and search for lower states, in the DFT code, 3 runs (256 atoms): 29 s each on one H100.", "HSE06 relaxations and searches for lower states under strain of the perfect supercell, in the DFT code, 3 runs (256 atoms): 44 to 54 s each on one H100.", "HSE06 relaxations and searches for lower states under strain of the perfect supercell, in the DFT code, 6 runs (256 atoms): 42 to 103 s each on one H200.", "HSE06 relaxations and searches for lower states under strain, in the DFT code, 3 runs (256 atoms): 175 to 248 s each on one H100.", "r²SCAN relaxation and search for lower states of the perfect supercell, in the DFT code (256 atoms): 100 s on 8 vCPUs (AMD EPYC).", "r²SCAN relaxation, in the DFT code, 2 runs (256 atoms): 64 to 67 s each on 8 vCPUs (AMD EPYC 9755).", "DD-r²SCAN relaxation and search for lower states of the perfect supercell, in the DFT code (256 atoms): 29 s on one H200.", "DD-r²SCAN relaxation and search for lower states, in the DFT code, 3 runs (256 atoms): 34 to 38 s each on one H100.", "r²SCAN relaxation and search for lower states, in the DFT code, 3 runs (256 atoms): 159 to 235 s each on 8 vCPUs (AMD EPYC 9755)."]}